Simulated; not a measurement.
{"material": "C2/m As₂Te₃(100) on Pnma Sr₂Si(001)", "family": "junctions of semiconductors and insulators", "design": {"substrate": "Sr2Si", "film": "As2Te3", "fit": 1}, "method": "One abrupt interface between two stoichiometric slabs in vacuum, at 0 K, with the film strained to the substrate. Indices are on the axes of each space group's standard setting. Each crystal was relaxed beforehand in r²SCAN+rVV10 in VASP. The learned potential PET-MAD ranked its faces and endings, and with D3 chose the arrangement, and but for magnetic metals and some other magnets set the film's thinning and inner displacements and each slab's far face, which DFT holds as they are. r²SCAN+rVV10 in our DFT code (PAW, 480 eV, dipole correction) relaxed up to 6 Å on each side of the interface, and the same atoms of each slab alone, for up to three pairs of endings. The values are those of the pair with the highest work of separation less the cost of its two cuts, which is the potential's less what the bare slabs gain in DFT. Band edges are those of the unstrained bulk crystals in HSE06, plus any spin–orbit shift from r²SCAN in VASP, lined up by the atoms' potentials in each slab's middle, and followed to the interface along any field there.", "check_against_measurements": {"summary": "The valence offsets were compared with published measurements on 103 pairs, whatever face was measured, and the conduction offsets on 40, many of them derived from measured gaps. They were 0.91 and 0.93 eV off (root mean square). Half of the valence offsets were within 0.38 eV, but 19 missed by over 1 eV, and the worst by 3.9 eV. Sorted afterwards, those with a face that is said to be made neutral by a partly filled plane, or with a warning of a field, did no better than predicting no change, and those with a gap of over 6 eV were about 1.2 eV off. The work and the dipole are unchecked. About a fifth of the library was added after this comparison: most of its magnets, ordered alloys and semimetals, every crystal of over 24 atoms, and those with Pr, Nd or a noble gas.", "properties": {"valence offset": {"bar": "missed, with a mean error in a change of 0.92 eV, against a bar of 0.35 and 1.76 for predicting no change", "least_change_taken_as_resolved": "0.95 eV"}, "conduction offset": {"bar": "missed, with a mean error in a change of 0.70 eV, against a bar of 0.35 and 1.42 for predicting no change", "least_change_taken_as_resolved": "0.95 eV"}}}, "known_limit": "Our DFT code often warns that a k-mesh, which is shifted off Γ, lacks the crystal's symmetry. For 107 bulk crystals with that warning, the HSE06 gaps were within 0.1 eV of VASP's. Its effect on the slabs is untested.", "warnings": ["Spin–orbit coupling may close or invert As₂Te₃'s gap, which these edges don't allow for, so they may be out by a few tenths of an eV.", "Nothing tests how far the two crystals would react in time, or whether this interface could be grown. Other faces, endings or oxygen contents can give very different values."], "caution": "Some of these results are doubtful; see the notes after them.", "substrate": {"formula": "Sr2Si", "space_group": "Pnma", "lattice_lengths_A": [8.091, 5.12, 9.56], "face": "(001)", "cells_in_the_ending": 1, "outer_planes_before_relaxing": "Sr, SrSi at 0.8 Å, SrSi at 2.5 Å", "on_the_relaxed_bare_face": "each element's outermost atom lies at a depth of 0.0 Å for Sr and 0.8 Å for Si", "hse06_gap_eV": 0.79, "r2scan_rvv10_gap_without_spin_orbit_coupling_eV": 0.59, "spin_orbit_coupling_included": true, "bare_ionisation_energy_eV": 2.72, "bare_electron_affinity_eV": 1.93}, "film": {"formula": "As2Te3", "space_group": "C2/m", "lattice_lengths_A": [14.653, 4.022, 10.022], "face": "(100)", "cells_in_the_ending": 1, "outer_planes_before_relaxing": "Te, AsTe at 1.3 Å, AsTe at 2.6 Å", "on_the_relaxed_bare_face": "each element's outermost atom lies at a depth of 0.0 Å for Te and 1.2 Å for As", "note": "The lattice lengths are the unstrained crystal's, and the bare levels the strained film's.", "hse06_gap_eV": 0.67, "r2scan_rvv10_gap_without_spin_orbit_coupling_eV": 0.57, "spin_orbit_coupling_included": true, "bare_ionisation_energy_eV": 4.88, "bare_electron_affinity_eV": 4.22}, "fit": "2 cells of As₂Te₃(100) on 2 of Sr₂Si(001), with [010] along [100], in 82.9 Å² and 140 atoms; the film is strained by +2.2% and +0.6% in the plane and −0.4% along its normal", "values": {"valence_offset_eV": -0.33, "conduction_offset_eV": -0.46, "work_of_separation_J_per_m2": 1.12, "shortest_distance_across_A": 2.61, "interface_dipole_eV": 1.83, "alignment": "staggered (type II), with the lower conduction edge in As₂Te₃ and the higher valence edge in Sr₂Si"}, "standard_errors": {}, "definitions": {"valence_offset_eV": "The film's valence edge less the substrate's.", "conduction_offset_eV": "The film's conduction edge less the substrate's.", "work_of_separation_J_per_m2": "The energy to part the interface into two relaxed slabs, with the film still strained.", "shortest_distance_across_A": "The shortest distance between an atom of the substrate and one of the film.", "interface_dipole_eV": "How far joining raises the film's levels against the substrate's, from where a common vacuum level puts them."}, "search": ["the learned potential PET-MAD, with D3's dispersion, relaxed 32 placings, and has a work of separation of 1.07 J/m² for this one", "Sr₂Si ends, before relaxing and in one cell of its face, in Sr, SrSi at 0.8 Å, SrSi at 2.5 Å", "As₂Te₃ ends, before relaxing and in one cell of its face, in Te, AsTe at 1.3 Å, AsTe at 2.6 Å"], "other_endings": [], "bonding": "shortest distance across 2.61 Å (Te–Si, the film's atom first); contacts within 1.17 times their covalent radii and 0.7 Å of both atoms' shortest: Te–Si 3.6 per nm² at 2.61–2.88 Å, As–Sr 4.8 per nm² at 3.07–3.52 Å, Te–Sr 10.9 per nm² at 3.16–3.34 Å", "structure": {"cell_A": [[0.0, 8.091, 0.0], [-10.241, 0.0, 0.0], [0.0, 0.0, 67.2]], "symbols": "Sr Si Sr Sr Si Sr Sr Si Sr Sr Si Sr Sr Si Sr Sr Si Sr Sr Si Sr Sr Si Sr Sr Si Sr Sr Si Sr Sr Si Sr Sr Si Sr Sr Si Sr Sr Si Sr Sr Si Sr Sr Si Sr Sr Si Sr Sr Si Sr Sr Si Sr Sr Si Sr Te As Te As Te Te As Te As Te Te As Te As Te Te As Te As Te Te As Te As Te Te As Te As Te Te As Te As Te Te As Te As Te Te As Te As Te Te As Te As Te Te As Te As Te Te As Te As Te Te As Te As Te Te As Te As Te Te As Te As Te Te As Te As Te", "substrate_atoms": 60, "positions_from_the_learned_potential_A": [[-1.28, 3.73, 7.62], [-3.84, 2.08, 8.4], [-3.85, 7.06, 8.25], [-1.28, 1.16, 9.98], [-1.29, 6.07, 10.04], [-3.84, 4.01, 10.83], [-3.84, 8.0, 12.28], [-1.28, 2.05, 12.99], [-1.28, 5.27, 13.22], [-3.84, 2.82, 14.71], [-3.84, 6.04, 14.95], [-1.28, 0.15, 15.65], [-1.28, 4.2, 17.07], [-3.84, 1.99, 17.77], [-3.84, 6.86, 18.0], [-1.28, 1.23, 19.49], [-1.28, 6.1, 19.73], [-3.84, 3.89, 20.43], [-3.84, 7.94, 21.85], [-1.28, 2.05, 22.55], [-1.28, 5.27, 22.78], [-3.84, 2.82, 24.27], [-3.84, 6.04, 24.51], [-1.2, 0.14, 25.28], [-1.3, 3.95, 26.82], [-3.88, 2.04, 27.37], [-3.76, 6.89, 27.52], [-1.26, 1.02, 29.48], [-1.32, 5.95, 29.21], [-4.02, 4.04, 30.31], [-6.4, 3.73, 7.62], [-8.96, 2.08, 8.4], [-8.97, 7.06, 8.25], [-6.4, 1.16, 9.98], [-6.41, 6.07, 10.04], [-8.96, 4.01, 10.83], [-8.96, 8.0, 12.28], [-6.4, 2.05, 12.99], [-6.4, 5.27, 13.22], [-8.96, 2.82, 14.71], [-8.96, 6.04, 14.95], [-6.4, 0.15, 15.65], [-6.4, 4.2, 17.07], [-8.96, 1.99, 17.77], [-8.96, 6.86, 18.0], [-6.4, 1.23, 19.49], [-6.4, 6.1, 19.73], [-8.96, 3.89, 20.43], [-8.96, 7.94, 21.85], [-6.4, 2.05, 22.55], [-6.4, 5.27, 22.78], [-8.96, 2.82, 24.27], [-8.96, 6.04, 24.51], [-6.46, 0.12, 25.25], [-6.34, 4.16, 26.68], [-9.08, 1.81, 27.2], [-9.04, 6.71, 27.64], [-6.61, 1.24, 28.98], [-6.37, 6.1, 29.2], [-9.0, 5.06, 31.24], [-7.73, 6.62, 59.58], [-6.37, 0.56, 58.38], [-0.82, 4.6, 58.18], [-9.4, 6.63, 57.04], [-3.95, 6.64, 56.79], [-7.51, 4.61, 56.02], [-2.1, 0.56, 55.75], [-0.44, 6.63, 54.62], [-5.19, 6.64, 54.47], [-3.82, 0.55, 53.26], [-8.21, 4.64, 52.28], [-6.85, 6.63, 51.06], [-1.37, 6.64, 50.9], [-9.95, 4.61, 49.79], [-4.58, 4.62, 49.53], [-8.07, 6.66, 48.74], [-2.69, 6.65, 48.49], [-1.03, 4.62, 47.38], [-5.79, 4.62, 47.2], [-4.43, 6.61, 45.99], [-8.81, 6.66, 45.01], [-7.45, 0.56, 43.79], [-1.98, 4.62, 43.62], [-0.31, 6.63, 42.52], [-5.19, 6.64, 42.26], [-8.68, 4.63, 41.46], [-3.3, 0.58, 41.21], [-1.64, 6.64, 40.1], [-6.4, 6.64, 39.92], [-5.03, 0.55, 38.72], [-9.42, 4.64, 37.74], [-8.05, 6.68, 36.65], [-2.57, 6.69, 36.25], [-0.87, 4.59, 35.26], [-5.87, 4.6, 35.13], [-9.28, 6.7, 34.29], [-3.42, 6.75, 33.73], [-1.77, 4.73, 32.62], [-6.05, 5.13, 32.54], [-4.55, 7.33, 30.67], [-7.73, 2.58, 59.58], [-6.37, 4.6, 58.38], [-0.82, 0.56, 58.18], [-9.4, 2.58, 57.04], [-3.95, 2.59, 56.79], [-7.51, 0.56, 56.02], [-2.1, 4.6, 55.75], [-0.44, 2.59, 54.62], [-5.19, 2.6, 54.47], [-3.82, 4.59, 53.26], [-8.21, 0.59, 52.28], [-6.85, 2.58, 51.06], [-1.37, 2.6, 50.9], [-9.95, 0.56, 49.79], [-4.58, 0.57, 49.53], [-8.07, 2.61, 48.74], [-2.69, 2.61, 48.49], [-1.03, 0.58, 47.38], [-5.79, 0.57, 47.2], [-4.43, 2.57, 45.99], [-8.81, 2.62, 45.01], [-7.45, 4.6, 43.79], [-1.98, 0.57, 43.62], [-0.31, 2.59, 42.52], [-5.19, 2.59, 42.26], [-8.68, 0.59, 41.46], [-3.3, 4.63, 41.21], [-1.64, 2.6, 40.1], [-6.4, 2.6, 39.92], [-5.03, 4.59, 38.72], [-9.42, 0.59, 37.74], [-7.83, 2.86, 36.4], [-2.63, 2.63, 36.36], [-0.76, 0.67, 35.41], [-5.65, 0.4, 34.73], [-9.3, 2.65, 34.26], [-4.1, 2.54, 34.14], [-2.07, 0.82, 32.81], [-6.71, 7.74, 32.33], [-6.76, 2.59, 31.78]], "relaxed_positions_A": [[-1.28, 3.73, 7.62], [-3.84, 2.08, 8.4], [-3.85, 7.06, 8.25], [-1.28, 1.16, 9.98], [-1.29, 6.07, 10.04], [-3.84, 4.01, 10.83], [-3.84, 8.0, 12.28], [-1.28, 2.05, 12.99], [-1.28, 5.27, 13.22], [-3.84, 2.82, 14.71], [-3.84, 6.04, 14.95], [-1.28, 0.15, 15.65], [-1.28, 4.2, 17.07], [-3.84, 1.99, 17.77], [-3.84, 6.86, 18.0], [-1.28, 1.23, 19.49], [-1.28, 6.1, 19.73], [-3.84, 3.89, 20.43], [-3.84, 7.94, 21.85], [-1.28, 2.05, 22.55], [-1.28, 5.27, 22.78], [-3.84, 2.82, 24.27], [-3.84, 6.04, 24.51], [-1.15, 0.16, 25.16], [-1.37, 3.94, 26.82], [-3.9, 2.08, 27.38], [-3.81, 7.0, 27.32], [-1.2, 1.17, 29.46], [-1.5, 6.07, 29.38], [-4.22, 3.83, 30.15], [-6.4, 3.73, 7.62], [-8.96, 2.08, 8.4], [-8.97, 7.06, 8.25], [-6.4, 1.16, 9.98], [-6.41, 6.07, 10.04], [-8.96, 4.01, 10.83], [-8.96, 8.0, 12.28], [-6.4, 2.05, 12.99], [-6.4, 5.27, 13.22], [-8.96, 2.82, 14.71], [-8.96, 6.04, 14.95], [-6.4, 0.15, 15.65], [-6.4, 4.2, 17.07], [-8.96, 1.99, 17.77], [-8.96, 6.86, 18.0], [-6.4, 1.23, 19.49], [-6.4, 6.1, 19.73], [-8.96, 3.89, 20.43], [-8.96, 7.94, 21.85], [-6.4, 2.05, 22.55], [-6.4, 5.27, 22.78], [-8.96, 2.82, 24.27], [-8.96, 6.04, 24.51], [-6.51, 0.15, 25.24], [-6.34, 4.06, 26.67], [-9.08, 1.7, 27.21], [-8.98, 6.7, 27.61], [-6.63, 1.12, 29.27], [-6.19, 6.13, 29.15], [-8.64, 5.5, 31.45], [-7.79, 6.65, 59.86], [-6.44, 0.58, 58.66], [-0.88, 4.63, 58.46], [-9.47, 6.65, 57.31], [-4.02, 6.66, 57.07], [-7.58, 4.63, 56.3], [-2.17, 0.58, 56.03], [-0.51, 6.66, 54.89], [-5.26, 6.67, 54.74], [-3.89, 0.57, 53.54], [-8.28, 4.66, 52.56], [-6.92, 6.65, 51.34], [-1.44, 6.67, 51.17], [-10.02, 4.63, 50.07], [-4.65, 4.64, 49.81], [-8.14, 6.68, 49.01], [-2.76, 6.68, 48.76], [-1.1, 4.65, 47.65], [-5.86, 4.64, 47.47], [-4.49, 6.64, 46.26], [-8.88, 6.69, 45.29], [-7.52, 0.58, 44.07], [-2.04, 4.64, 43.9], [-0.38, 6.66, 42.79], [-5.25, 6.66, 42.54], [-8.74, 4.66, 41.74], [-3.37, 0.61, 41.49], [-1.71, 6.67, 40.38], [-6.47, 6.67, 40.2], [-5.1, 0.57, 38.99], [-9.49, 4.66, 38.01], [-7.87, 6.49, 36.36], [-2.76, 6.66, 36.76], [-1.2, 4.32, 35.56], [-6.12, 4.64, 35.36], [-9.67, 6.58, 34.44], [-3.97, 7.08, 34.48], [-1.17, 4.04, 31.0], [-5.52, 5.2, 32.84], [-3.81, 7.05, 30.48], [-7.79, 2.6, 59.86], [-6.44, 4.63, 58.66], [-0.88, 0.58, 58.46], [-9.47, 2.61, 57.31], [-4.02, 2.62, 57.07], [-7.58, 0.59, 56.3], [-2.17, 4.63, 56.03], [-0.51, 2.61, 54.89], [-5.26, 2.62, 54.74], [-3.89, 4.62, 53.54], [-8.28, 0.62, 52.56], [-6.92, 2.61, 51.34], [-1.44, 2.62, 51.17], [-10.02, 0.59, 50.07], [-4.65, 0.6, 49.81], [-8.14, 2.64, 49.01], [-2.76, 2.63, 48.76], [-1.1, 0.6, 47.65], [-5.86, 0.6, 47.47], [-4.49, 2.59, 46.26], [-8.88, 2.64, 45.29], [-7.52, 4.63, 44.07], [-2.04, 0.6, 43.9], [-0.38, 2.61, 42.79], [-5.25, 2.62, 42.54], [-8.74, 0.61, 41.74], [-3.37, 4.65, 41.49], [-1.71, 2.62, 40.38], [-6.47, 2.62, 40.2], [-5.1, 4.62, 38.99], [-9.49, 0.62, 38.01], [-8.2, 2.66, 36.9], [-2.71, 2.48, 36.88], [-0.85, 0.51, 35.83], [-6.13, 0.43, 34.82], [-9.53, 2.54, 34.59], [-3.22, 3.11, 34.41], [-2.3, 0.87, 33.26], [-6.47, 7.49, 32.34], [-6.82, 2.9, 31.92]], "largest_force_eV_per_A": 0.077}, "notes_on_the_results": {"warnings": ["The joined cell has rearranged, moving an atom of Sr in Sr₂Si by 2.2 Å and an atom of Te in As₂Te₃ by 2.5 Å, and another search could end elsewhere.", "The crystals have begun to react or mix, and the values include that. These atoms have lost at least half of their shortest bonds to their own crystal, and are bonded to the other: 1 Te of As₂Te₃ (from As to Si) and 1 Te of As₂Te₃ (from As to Sr)."]}, "run_times": ["structure search with the learned potential PET-MAD and D3 (140 atoms): 269 s on 16 vCPUs (Intel Xeon).", "r²SCAN+rVV10 potentials and edges of a bulk crystal in our DFT code, 2 runs (10 to 12 atoms): 6 s each on 16 vCPUs (AMD EPYC).", "HSE06 band edges of a bulk crystal in our DFT code, 2 runs (10 to 12 atoms): 10 to 19 s each on 16 vCPUs (AMD EPYC).", "r²SCAN+rVV10 relaxation of a slab in our DFT code, 3 runs (60 to 140 atoms): 50 to 2,765 s each on 16 vCPUs (Intel Xeon).", "r²SCAN+rVV10 single point of a slab in our DFT code, 3 runs (60 to 140 atoms): 47 to 671 s each on 16 vCPUs (Intel Xeon)."]}